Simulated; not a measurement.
{"formula": "Na3PtH4", "space_group": "Cmcm", "property": "Bader charges", "method": {"name": "r²SCAN, with Bader's analysis of the density", "program": "our DFT code", "known_error": "In our tests on over 100 crystals, our DFT code's and VASP's mean charges of an element differed by 0.01 e in the median, and by about 0.3 e at most, in perchlorates, where our DFT code's match a calculation with all the electrons."}, "notes": ["A Bader charge is not an oxidation state: in a salt it's usually smaller, and in an alloy it also counts how the atoms share the space.", "Our own script averages the atoms' charges, and gives any maximum of the density on a bond between two like atoms of a non-metal or metalloid to those atoms.", "Electrons between the atoms, as in an electride, count as an atom's unless the density has a maximum there.", "The values leave out spin–orbit coupling."], "structure": {"cell": {"a": 4.85, "b": 9.711, "c": 9.616}, "sites": [["Na", "4c", 0, 0.0229, 0.25], ["Na", "8f", 0, 0.3247, 0.0813], ["Pt", "4c", 0, 0.6985, 0.25], ["H", "8f", 0, 0.183, 0.6264], ["H", "8f", 0, 0.4255, 0.6332]], "relaxed_in": "r²SCAN", "starting_structure": "a guess, made by putting other elements into another crystal's structure, and relaxing or resizing it with learned potentials"}, "values": {"mean_charges_e": {"Na": 0.8, "Pt": -0.78, "H": -0.41}, "mean_basin_volumes_Å3": {"Na": 10.6, "Pt": 34.2, "H": 11.8}}, "ground_state": {"method": "r²SCAN", "program": "our DFT code", "energy_above_hull_meV_per_atom": 5, "magnetic_order": "none"}, "run_times": {"this_property": ["Our DFT code, r²SCAN single point with Bader charges (16 atoms, 384 k-points): 7 s on 16 vCPUs (AMD EPYC)."]}}